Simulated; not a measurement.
{"material": "R-3m PdCoO₂(0001) on Fm-3m Rb₂TeCl₆(111)", "family": "metals on semiconductors and insulators", "design": {"substrate": "Rb2TeCl6", "film": "PdCoO2", "fit": 1}, "method": "One abrupt interface between two stoichiometric slabs in vacuum, at 0 K, with the film strained to the substrate. Indices are on the axes of each space group's standard setting. Each crystal was relaxed beforehand in r²SCAN+rVV10 in VASP. The learned potential PET-MAD ranked its faces and endings, and with D3 chose the arrangement, and but for magnetic metals and some other magnets set the film's thinning and inner displacements and each slab's far face, which DFT holds as they are. r²SCAN+rVV10 in our DFT code (PAW, 480 eV, dipole correction) relaxed up to 6 Å on each side of the interface, and the same atoms of each slab alone, for up to three pairs of endings. The values are those of the pair with the highest work of separation less the cost of its two cuts, which is the potential's less what the bare slabs gain in DFT. Band edges are those of the unstrained bulk crystals in HSE06, plus any spin–orbit shift from r²SCAN in VASP, lined up by the atoms' potentials in each slab's middle, and followed to the interface along any field there.", "check_against_measurements": {"summary": "The barriers were compared with published measurements on 249 pairs, whatever face was measured and with a pair's two barriers related by its measured gap, and were 0.45 eV off for electrons and 0.53 for holes (root mean square), with the largest misses on wide gaps. Their differences between two substrates under one metal beat predicting none, though for electrons only narrowly without the gaps of over 5 eV, but those between two metals on one substrate didn't: they were 0.44 eV off against 0.38, though 70% of those measured at 0.2 eV or more had the right sign. The works were compared with those of 62 pairs, mostly from liquid drops on ceramics or glass and then raised by 28% (the median by which the solid metals' calculated surface energies exceed their liquids' measured surface tensions), and were 0.76 J/m² too high on average, most of all on nitrides, SiC and diamond, and their differences were worse than predicting none (1.04 against 0.54 J/m²). The dipole is unchecked. Where two metals' barriers were calculated to differ by 0.65 eV or more, the measured difference was typically a third of that, so a ranking of metals is the calculation's, and may not hold in real contacts. The 25 electron barriers that were calculated at 0.6 eV or less, with 1.5 eV or more for holes, were 0.5 eV too low on average. About a fifth of the library was added after this comparison: most of its magnets, ordered alloys and semimetals, every crystal of over 24 atoms, and those with Pr, Nd or a noble gas. Eleven electron barriers with those metals, seven of them Cr's, were then 0.77 eV off, or 0.43 without Cr on BN, which was 2.2 eV too low. Three more were stopped unfinished.", "properties": {"electron barrier": {"bar": "missed, with an error in a change of substrate of 0.63 eV, against a bar of 0.40 and 1.31 for predicting no change", "least_change_taken_as_resolved": "0.65 eV"}, "hole barrier": {"bar": "missed, with an error in a change of substrate of 0.80 eV, against a bar of 0.40 and 1.71 for predicting no change", "least_change_taken_as_resolved": "0.8 eV"}}, "failed": {"a barrier's change between two metals on one substrate": "an error of 0.44 eV, against a bar of 0.40 and 0.38 for predicting no change", "work of separation": "an error in a change of 1.04 J/m², against a bar of 0.45 and 0.54 for predicting no change"}}, "known_limit": "Against measurements of liquid metals on crystals with a gap, this method's works of separation did worse than predicting no change. They are those of ideal, clean faces, and can be many times the measured ones, above all on diamond, SiC and nitrides. Our DFT code often warns that a k-mesh, which is shifted off Γ, lacks the crystal's symmetry. For 107 bulk crystals with that warning, the HSE06 gaps were within 0.1 eV of VASP's. Its effect on the slabs is untested.", "warnings": ["Nothing tests how far the two crystals would react in time, or whether this interface could be grown. Other faces, endings or oxygen contents can give very different values."], "caution": "Some of these results are doubtful; see the notes after them.", "substrate": {"formula": "Rb2TeCl6", "space_group": "Fm-3m", "lattice_lengths_A": [10.144, 10.144, 10.144], "face": "(111)", "cells_in_the_ending": 1, "outer_planes_before_relaxing": "RbCl₃, Te at 1.5 Å, RbCl₃ at 2.9 Å", "on_the_relaxed_bare_face": "each element's outermost atom lies at a depth of 0.0 Å for Cl, 0.3 Å for Rb and 1.4 Å for Te", "hse06_gap_eV": 3.07, "r2scan_rvv10_gap_without_spin_orbit_coupling_eV": 2.66, "spin_orbit_coupling_included": true, "bare_ionisation_energy_eV": 6.46, "bare_electron_affinity_eV": 3.39}, "film": {"formula": "PdCoO2", "space_group": "R-3m", "lattice_lengths_A": [2.817, 2.817, 17.74], "face": "(0001)", "cells_in_the_ending": 1, "outer_planes_before_relaxing": "Pd, O at 2.0 Å, Co at 3.0 Å", "on_the_relaxed_bare_face": "each element's outermost atom lies at a depth of 0.0 Å for Pd, 2.1 Å for O and 3.1 Å for Co", "note": "The lattice lengths are the unstrained crystal's, and the bare levels the strained film's.", "bare_work_function_eV": 4.8}, "fit": "7 cells of PdCoO₂(0001) on 1 of Rb₂TeCl₆(111), with [5-4-10] along [10-1], in 44.6 Å² and 92 atoms; the film is strained by −3.8% and −3.8% in the plane and +1.8% along its normal", "values": {"electron_barrier_eV": 1.33, "hole_barrier_eV": 1.75, "work_of_separation_J_per_m2": 1.42, "shortest_distance_across_A": 2.3, "interface_dipole_eV": 0.08}, "standard_errors": {}, "definitions": {"electron_barrier_eV": "The substrate's conduction edge less the Fermi level.", "hole_barrier_eV": "The Fermi level less the substrate's valence edge.", "work_of_separation_J_per_m2": "The energy to part the interface into two relaxed slabs, with the film still strained.", "shortest_distance_across_A": "The shortest distance between an atom of the substrate and one of the film.", "interface_dipole_eV": "How far joining raises the film's levels against the substrate's, from where a common vacuum level puts them."}, "search": ["the learned potential PET-MAD, with D3's dispersion, relaxed 32 placings of 2 pairs of endings, and has a work of separation of 1.36 J/m² for this one", "Rb₂TeCl₆ ends, before relaxing and in one cell of its face, in RbCl₃, Te at 1.5 Å, RbCl₃ at 2.9 Å", "PdCoO₂ ends, before relaxing and in one cell of its face, in Pd, O at 2.0 Å, Co at 3.0 Å"], "other_endings": ["in the same DFT with PdCoO₂ ending in O, Co at 1.0 Å, O at 1.9 Å, which ranks 1.00 J/m² behind: electron barrier 2.63 eV, hole barrier 0.44 eV, dipole +1.91 eV and work of separation 0.46 J/m², with a bare work function of 7.93 eV for PdCoO₂ and O–Rb nearest across (its joined cell's furthest atom, of Rb, moved 0.34 Å)"], "bonding": "shortest distance across 2.30 Å (Pd–Cl, the film's atom first); contacts within 1.17 times their covalent radii and 0.7 Å of both atoms' shortest: Pd–Cl 9.0 per nm² at 2.30–2.40 Å", "structure": {"cell_A": [[7.173, 0.0, 0.0], [-3.586, 6.212, 0.0], [0.0, 0.0, 48.0]], "symbols": "Cl Cl Cl Rb Te Rb Cl Cl Cl Cl Cl Cl Rb Te Rb Cl Cl Cl Cl Cl Cl Rb Te Rb Cl Cl Cl Cl Cl Cl Rb Te Rb Cl Cl Cl O Co O Pd O Co O Pd O Co O Pd O Co O Pd O Co O Pd O Co O Pd O Co O Pd O Co O Pd O Co O Pd O Co O Pd O Co O Pd O Co O Pd O Co O Pd O Co O Pd", "substrate_atoms": 36, "positions_from_the_learned_potential_A": [[5.35, 1.06, 6.74], [3.59, 4.11, 6.72], [1.83, 1.06, 6.73], [0.0, 4.14, 7.0], [0.01, 0.0, 8.14], [3.59, 2.07, 9.72], [-1.8, 5.18, 9.68], [0.0, 2.05, 9.67], [1.81, 5.18, 9.67], [1.79, 3.11, 12.62], [0.0, 6.21, 12.62], [-1.79, 3.11, 12.62], [3.59, 6.21, 12.62], [3.59, 2.07, 14.08], [-0.0, 4.14, 15.55], [5.38, 1.03, 15.55], [3.59, 4.14, 15.55], [1.79, 1.03, 15.55], [-1.8, 5.18, 18.47], [-0.0, 2.07, 18.47], [1.8, 5.18, 18.47], [3.59, 2.07, 18.47], [-0.0, 4.14, 19.94], [3.59, 6.21, 21.4], [1.8, 3.1, 21.41], [3.59, 0.0, 21.41], [5.38, 3.1, 21.41], [4.91, 0.02, 25.42], [3.94, 3.83, 25.77], [1.18, 0.88, 24.27], [-0.26, 3.73, 24.15], [2.8, 5.43, 27.23], [2.41, 1.17, 27.08], [-2.41, 4.81, 29.13], [4.93, 0.86, 29.16], [0.94, 2.85, 29.33], [5.16, 2.03, 41.28], [5.67, 0.55, 40.36], [2.59, 5.28, 39.33], [2.6, 5.28, 37.36], [2.59, 5.28, 35.38], [5.16, 2.02, 34.36], [5.68, 0.54, 33.36], [5.62, 0.54, 31.33], [3.11, 3.8, 41.28], [3.62, 2.32, 40.36], [4.13, 0.84, 39.33], [4.13, 0.84, 37.36], [4.14, 0.84, 35.37], [3.11, 3.8, 34.37], [3.61, 2.33, 33.38], [3.64, 2.32, 31.3], [2.59, 1.14, 41.28], [-0.48, 5.87, 40.36], [0.03, 4.39, 39.33], [0.03, 4.39, 37.36], [0.04, 4.39, 35.36], [2.6, 1.13, 34.37], [-0.48, 5.87, 33.38], [-0.49, 5.88, 31.3], [1.06, 5.58, 41.28], [1.57, 4.1, 40.36], [2.08, 2.62, 39.33], [2.08, 2.62, 37.36], [2.08, 2.62, 35.37], [1.06, 5.58, 34.37], [1.58, 4.12, 33.37], [1.57, 4.05, 31.32], [0.55, 2.92, 41.28], [1.06, 1.44, 40.36], [-2.02, 6.17, 39.33], [-2.02, 6.17, 37.36], [-2.01, 6.16, 35.37], [0.55, 2.91, 34.35], [1.06, 1.4, 33.37], [1.04, 1.49, 31.32], [0.03, 0.25, 41.28], [4.13, 4.99, 40.36], [4.64, 3.51, 39.33], [4.64, 3.5, 37.36], [4.64, 3.5, 35.37], [0.03, 0.25, 34.37], [4.12, 4.99, 33.36], [4.17, 5.0, 31.33], [-1.5, 4.69, 41.28], [-0.99, 3.21, 40.36], [-0.48, 1.73, 39.33], [-0.48, 1.73, 37.36], [-0.48, 1.73, 35.37], [-1.51, 4.69, 34.36], [-1.0, 3.21, 33.38], [-0.99, 3.22, 31.32]], "relaxed_positions_A": [[5.35, 1.06, 6.74], [3.59, 4.11, 6.72], [1.83, 1.06, 6.73], [0.0, 4.14, 7.0], [0.01, 0.0, 8.14], [3.59, 2.07, 9.72], [-1.8, 5.18, 9.68], [0.0, 2.05, 9.67], [1.81, 5.18, 9.67], [1.79, 3.11, 12.62], [0.0, 6.21, 12.62], [-1.79, 3.11, 12.62], [3.59, 6.21, 12.62], [3.59, 2.07, 14.08], [0.0, 4.14, 15.55], [5.38, 1.03, 15.55], [3.59, 4.14, 15.55], [1.79, 1.03, 15.55], [-1.8, 5.18, 18.47], [0.0, 2.07, 18.47], [1.8, 5.18, 18.47], [3.59, 2.07, 18.47], [0.0, 4.14, 19.94], [3.59, 6.21, 21.4], [1.8, 3.1, 21.41], [3.59, 0.0, 21.41], [5.38, 3.1, 21.41], [4.96, 0.05, 25.37], [3.94, 3.81, 25.78], [1.2, 0.86, 24.24], [-0.24, 3.73, 24.15], [2.8, 5.44, 27.2], [2.42, 1.11, 27.04], [-2.43, 4.74, 29.14], [4.94, 0.85, 29.15], [1.03, 2.82, 29.34], [5.15, 2.03, 41.29], [5.66, 0.55, 40.38], [2.59, 5.29, 39.34], [2.59, 5.28, 37.38], [2.59, 5.28, 35.38], [5.15, 2.03, 34.36], [5.68, 0.54, 33.35], [5.6, 0.55, 31.34], [3.1, 3.81, 41.29], [3.61, 2.33, 40.38], [4.13, 0.85, 39.34], [4.13, 0.85, 37.38], [4.13, 0.85, 35.37], [3.1, 3.8, 34.36], [3.61, 2.33, 33.37], [3.62, 2.33, 31.29], [2.59, 1.15, 41.29], [-0.48, 5.88, 40.38], [0.03, 4.4, 39.34], [0.03, 4.4, 37.38], [0.03, 4.39, 35.36], [2.59, 1.14, 34.36], [-0.48, 5.87, 33.36], [-0.5, 5.89, 31.29], [1.05, 5.58, 41.29], [1.56, 4.1, 40.38], [2.08, 2.62, 39.34], [2.08, 2.62, 37.38], [2.07, 2.62, 35.37], [1.06, 5.58, 34.36], [1.57, 4.12, 33.35], [1.54, 4.05, 31.33], [0.54, 2.92, 41.29], [1.05, 1.44, 40.38], [-2.02, 6.17, 39.34], [-2.02, 6.17, 37.38], [-2.02, 6.17, 35.37], [0.54, 2.91, 34.35], [1.05, 1.41, 33.36], [1.02, 1.51, 31.33], [0.03, 0.26, 41.29], [4.13, 4.99, 40.38], [4.64, 3.51, 39.34], [4.64, 3.51, 37.38], [4.64, 3.51, 35.37], [0.03, 0.25, 34.37], [4.11, 4.99, 33.35], [4.16, 5.0, 31.34], [-1.51, 4.7, 41.29], [-1.0, 3.22, 40.38], [-0.48, 1.74, 39.34], [-0.48, 1.73, 37.38], [-0.48, 1.74, 35.37], [-1.51, 4.69, 34.36], [-1.0, 3.21, 33.36], [-1.02, 3.23, 31.29]], "largest_force_eV_per_A": 0.014}, "notes_on_the_results": {"warnings": ["The joined cell has rearranged, moving an atom of Cl in Rb₂TeCl₆ by 3.2 Å, and another search could end elsewhere.", "The crystals have begun to react or mix, and the values include that. These atoms have lost at least half of their shortest bonds to their own crystal, and are bonded to the other: 1 Cl of Rb₂TeCl₆ (from Te to Pd)."]}, "run_times": ["structure search with the learned potential PET-MAD and D3 (92 atoms): 242 s on 16 vCPUs (AMD EPYC).", "r²SCAN+rVV10 potentials and edges of a bulk crystal in our DFT code (9 atoms): 5 s on 16 vCPUs (AMD EPYC).", "HSE06 band edges of a bulk crystal in our DFT code (9 atoms): 7 s on 16 vCPUs (AMD EPYC).", "r²SCAN+rVV10 relaxation of a slab in our DFT code, 5 runs (36 to 92 atoms): 134 to 1,067 s each on 16 vCPUs (Intel Xeon).", "r²SCAN+rVV10 single point of a slab in our DFT code, 5 runs (36 to 92 atoms): 84 to 485 s each on 16 vCPUs (Intel Xeon)."]}